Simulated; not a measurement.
{"formula": "EuScIn6", "space_group": "P4/mmm", "property": "orbital make-up of the electronic states", "method": {"name": "r²SCAN, with Löwdin's projections of the states", "program": "our DFT code", "known_error": "In our tests on 61 crystals, our DFT code and VASP agreed within 0.05 eV on a centre and 1 point on a share nine times in ten, but another choice of orbitals often changes a share by 10 to 60% of itself, and typically moves a centre by 0.1 eV, or by 0.3 for an early metal's d and 0.7 for a metal's p."}, "notes": ["Our DFT code projects the states on free atoms' orbitals, made orthogonal by Löwdin's method, and our own script averages over energy, so counts and shares are approximate.", "A shell's centre is the mean energy of the middle 80% of its filled states, over all its element's atoms, and its marks are the means around their 10% and 90% points. Its count includes its share of the bonds, so a formally empty shell has one too.", "Energies are from the Fermi level, and states are counted down to −12 eV, or −17 for Eu 5d, Sc 3d, In 5s and In 5p. A shell may have gaps between its marks, so its centre is a mean and needn't be a level. Weight in a distant band can pull a mark far out, and the centre too.", "Densities of states are of both spins, and are converged to about 5%, except beside narrow peaks and in dips. Those at the Fermi level are averaged over about 0.1 eV, so beside a steep edge they take in its tail.", "The rest of the states lies in shells that aren't named, such as most elements' outer s, or in no orbital, as between the atoms. Most metals' empty p shells aren't projected on, so their neighbours' counts and shares take in part of that weight.", "The d shells of Eu and Sc are wide enough to take in part of the neighbours' states, so their weight in the filled states and at the Fermi level can be too high.", "These states are calculated without spin–orbit coupling, which would split Eu 4f and In 5p.", "The remaining notes are on the crystal's structure and ground state.", "r²SCAN puts Eu's filled 4f levels too high, which narrows the gap of a compound of divalent Eu or closes it, and its volume can be 5% too small.", "r²SCAN can choose the wrong magnetic order in a metal."], "values": {"filled_shells": {"Eu 5d": {"electrons_per_atom": 2.2, "centre_eV": -2.59, "lower_mark_eV": -6.6, "upper_mark_eV": -0.5}, "Eu 4f": {"electrons_per_atom": 6.8, "centre_eV": -0.58, "lower_mark_eV": -0.7, "upper_mark_eV": -0.4}, "Sc 3d": {"electrons_per_atom": 2.0, "centre_eV": -1.62, "lower_mark_eV": -5.0, "upper_mark_eV": -0.3}, "In 5s": {"electrons_per_atom": 1.1, "centre_eV": -5.46, "lower_mark_eV": -8.5, "upper_mark_eV": -2.0}, "In 5p": {"electrons_per_atom": 1.9, "centre_eV": -3.11, "lower_mark_eV": -7.3, "upper_mark_eV": -0.7}}, "states_at_the_fermi_level_per_eV_per_atom": 0.47, "mean_states_per_eV_per_atom_in_ranges_from_the_fermi_level": {"−1.5 to 0 eV": 1.03, "−0.3 to 0 eV": 0.44, "0 to 0.3 eV": 0.5, "0 to 1.5 eV": 0.52}, "shares_at_the_fermi_level_percent": {"In 5p": 39, "Sc 3d": 22, "Eu 5d": 13, "In 5s": 13, "Eu 4f": 10, "the rest": 3}, "states_at_the_fermi_level_per_eV_per_atom_of_its_element": {"Eu 5d": 0.49, "Eu 4f": 0.39, "Sc 3d": 0.82, "In 5s": 0.08, "In 5p": 0.25}}, "structure": {"cell": {"a": 4.6, "c": 9.161}, "sites": [["Eu", "1a", 0, 0, 0], ["Sc", "1b", 0, 0, 0.5], ["In", "1c", 0.5, 0.5, 0], ["In", "1d", 0.5, 0.5, 0.5], ["In", "4i", 0, 0.5, 0.2606]], "relaxed_in": "r²SCAN", "starting_structure": "a guess, made by putting other elements into another crystal's structure, and relaxing or resizing it with learned potentials"}, "ground_state": {"method": "r²SCAN", "program": "our DFT code", "energy_above_hull_meV_per_atom": 0, "magnetic_order": "antiferromagnetic"}, "notes_on_the_results": {"notes": ["Within 1.5 eV of the Fermi level the density of states, per eV and atom and averaged over about 0.1 eV, is highest (3.39) at −0.60 eV. It stays above half of that from −0.72 to −0.43 eV. Within 1.5 eV of the Fermi level it is lowest (0.39) at +0.50 eV."]}, "run_times": {"this_property": ["Our DFT code, r²SCAN single point with density of states (16 atoms, 6×6×6 k-mesh, 11×11×11 k-mesh for the density of states, spin-polarised): 78 s on 16 vCPUs (Intel Xeon)."]}}